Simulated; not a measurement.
{"formula": "SrCu4S3", "space_group": "Cmcm", "property": "band gap", "method": {"name": "HSE06, without phonons or spin–orbit coupling, but for the values that name the coupling", "program": "dft", "known_error": "In our tests on 80 compounds of Cu or Ag, HSE06 missed the measured gap by 0.35 eV on average, and was usually too narrow."}, "notes": ["HSE06's band edges were sought on its k-mesh, at points where the ground state's bands lie at or near their edges, and where its own levels pointed to a narrower gap. So a place that symmetry doesn't fix is usually taken from those bands, and is only rough.", "Coordinates of k are in the reciprocal axes of the conventional cell."], "structure": {"cell": {"a": 3.881, "b": 14.119, "c": 9.963}, "sites": [["Sr", "4c", 0, 0.2443, 0.25], ["Cu", "8f", 0, 0.0018, 0.6263], ["Cu", "8f", 0, 0.4055, 0.5168], ["S", "4c", 0, 0.5666, 0.25], ["S", "8f", 0, 0.1549, 0.5595]], "relaxed_in": "r²SCAN", "starting_structure": "a guess, made by putting other elements into another crystal's structure, and relaxing or resizing it with learned potentials"}, "values": {"band_gap_eV": 0.89, "gap_type": "indirect", "valence_top_at": "Γ", "conduction_bottom_at": "zone-boundary point k = (0, 1, 0)", "least_direct_gap_eV": 1.23, "least_direct_gap_at": "near k = (0, 0.89, 0)", "band_gap_with_spin_orbit_eV": 0.89}, "ground_state": {"method": "r²SCAN", "program": "dft", "energy_above_hull_meV_per_atom": 32, "band_gap_eV": 0.19, "magnetic_order": "none"}, "notes_on_the_results": {"notes": ["Spin–orbit coupling doesn't change the gap in r²SCAN on this structure, and so is taken not to change HSE06's."]}, "run_times": {"this_property": ["HSE06 single point with band energies (16 atoms, 81 k-points, bands at 4 k-points): 49 s on 16 vCPUs (AMD EPYC).", "HSE06 single point (16 atoms, 81 k-points): 2.4 min on 16 vCPUs (AMD EPYC).", "r²SCAN+SOC single point with band energies (16 atoms, 81 k-points, with a search for the band edges over many further k-points): 21 s on 16 vCPUs (AMD EPYC).", "Together these used 57 vCPU-minutes.", "Of these, the runs added for a study of the band edges with spin–orbit coupling (methods run: r²SCAN+SOC) used 5.6 vCPU-minutes.", "A calculation may also rest on runs that weren't added for it."]}}